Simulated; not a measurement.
{"series": "Adsorption of compounds of Bi on hydroxylated α-Al₂O₃(0001), with 15.3 bridging OH per nm²", "what_changes": "the ligands", "about": "These values are gathered from the members' own records, and the series may have further members that aren't given here. A pair of members is compared in the methods that have both. The methods disagree on it if two put it in opposite orders, each by more than any stated margin, and it's otherwise too close to tell if one is within that margin. Signs are counted likewise. A percentage is null where the mean size is within the margin. Agreement between methods doesn't show that they're right.", "quantities": [{"quantity": "adsorption energy, in eV", "methods_and_checks": ["Plane-wave PAW DFT, with one adsorbate in a periodic slab's cell. A learned potential proposed the poses, r²SCAN+rVV10 relaxed the best, and the other functionals took its lowest structure, which they relaxed again on metals and left as it was elsewhere, so another form may be lower in them. Each value is for the lowest structure found in which the adsorbate stays whole, counted from the clean slab and the free adsorbate, and is negative for binding. A member that reacted in every start, or in effect in its lowest structure, is missing. Reactions weren't searched for and no barrier was calculated, so a member with no remark on a lower product may be only metastable too. Members can also differ in their cell, as each one's coverage shows, and unlike surfaces in their slab's thickness and in how fully they're ended."], "members": [{"member": "BiCl3", "note": "0.7 per nm²; Bi bonded to the surface's O at 2.45 Å, hydrogen-bonded; its class is unchecked against measurements", "r²SCAN+rVV10": -1.98, "rev-vdW-DF2": -1.92, "RPBE-D3": -1.85, "HSE06-D3": -2.23, "ωB97M-V": -1.87}, {"member": "BiMe3", "note": "0.7 per nm²; no bond to the surface; its class is unchecked against measurements", "r²SCAN+rVV10": -0.51, "rev-vdW-DF2": -0.43, "RPBE-D3": -0.59, "HSE06-D3": -0.67, "ωB97M-V": -0.55}, {"member": "Bi(NMe2)3", "note": "0.7 per nm²; hydrogen-bonded; its class is unchecked against measurements", "r²SCAN+rVV10": -1.21, "rev-vdW-DF2": -1.11, "RPBE-D3": -1.25, "HSE06-D3": -1.42, "ωB97M-V": -1.24}, {"member": "BiPh3", "note": "0.7 per nm²; no bond to the surface; its class is unchecked against measurements", "r²SCAN+rVV10": -1.14, "rev-vdW-DF2": -0.98, "RPBE-D3": -1.29, "HSE06-D3": -1.38, "ωB97M-V": -1.25}, {"member": "Bi(OtBu)3", "note": "0.7 per nm²; Bi partly bonded to the surface's O at 2.61 Å, hydrogen-bonded; its class is unchecked against measurements", "r²SCAN+rVV10": -1.74, "rev-vdW-DF2": -1.62, "RPBE-D3": -1.79, "HSE06-D3": -2.01, "ωB97M-V": -1.81}], "agreement": {"margin": 0.05, "all methods": {"on_each_member's_sign": {"agree": 5, "disagree": 0}, "on_each_pair's_order": {"agree": 9, "disagree": 0, "too_close_to_tell": 1}}, "rev-vdW-DF2 against r²SCAN+rVV10": {"on_each_member's_sign": {"agree": 5, "disagree": 0}, "on_each_pair's_order": {"agree": 10, "disagree": 0}, "mean_difference": 0.104, "mean_absolute_difference_as_percent_of_the_mean_size": 7.9, "mean_absolute_difference_in_changes_between_members_as_percent_of_their_mean_size": 6.8}, "RPBE-D3 against r²SCAN+rVV10": {"on_each_member's_sign": {"agree": 5, "disagree": 0}, "on_each_pair's_order": {"agree": 9, "disagree": 0, "too_close_to_tell": 1}, "mean_difference": -0.038, "mean_absolute_difference_as_percent_of_the_mean_size": 6.8, "mean_absolute_difference_in_changes_between_members_as_percent_of_their_mean_size": 16.9}, "HSE06-D3 against r²SCAN+rVV10": {"on_each_member's_sign": {"agree": 5, "disagree": 0}, "on_each_pair's_order": {"agree": 9, "disagree": 0, "too_close_to_tell": 1}, "mean_difference": -0.226, "mean_absolute_difference_as_percent_of_the_mean_size": 17.2, "mean_absolute_difference_in_changes_between_members_as_percent_of_their_mean_size": 7.3}, "ωB97M-V against r²SCAN+rVV10": {"on_each_member's_sign": {"agree": 5, "disagree": 0}, "on_each_pair's_order": {"agree": 9, "disagree": 0, "too_close_to_tell": 1}, "mean_difference": -0.028, "mean_absolute_difference_as_percent_of_the_mean_size": 5.5, "mean_absolute_difference_in_changes_between_members_as_percent_of_their_mean_size": 13.6}}}]}